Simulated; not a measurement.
{"formula": "Ba3Rh2H12", "space_group": "P-3m1", "property": "orbital make-up of the electronic states", "method": {"name": "r²SCAN, with Löwdin's projections of the states", "program": "our DFT code", "known_error": "In our tests on 61 crystals, our DFT code and VASP agreed within 0.05 eV on a centre and 1 point on a share nine times in ten, but another choice of orbitals often changes a share by 10 to 60% of itself, and typically moves a centre by 0.1 eV, or by 0.3 for an early metal's d and 0.7 for a metal's p."}, "notes": ["Our DFT code projects the states on free atoms' orbitals, made orthogonal by Löwdin's method, and our own script averages over energy, so counts and shares are approximate.", "A shell's centre is the mean energy of the middle 80% of its filled states, over all its element's atoms, and its marks are the means around their 10% and 90% points. Its count includes its share of the bonds, so a formally empty shell has one too.", "Energies are from the valence-band top, and states are counted down to −12 eV, or −17 for Ba 5p. A shell may have gaps between its marks, so its centre is a mean and needn't be a level. Weight in a distant band can pull a mark far out, and the centre too.", "The shares of the highest filled and the lowest empty state are means over any states that are degenerate with them. Those within 0.3 eV can differ, since a flatter band nearby can outweigh that state.", "The rest of the states lies in shells that aren't named, such as most elements' outer s, or in no orbital, as between the atoms. Most metals' empty p shells aren't projected on, so their neighbours' counts and shares take in part of that weight.", "The empty d shell of Ba is projected on for the shares, and not for the counts.", "The d shell of Ba is wide enough to take in part of the neighbours' states, so its weight in the filled states can be too high.", "These states are calculated without spin–orbit coupling, which would split Ba 5p.", "The remaining notes are on the crystal's structure and ground state.", "The gap in r²SCAN is typically 20 to 30% too narrow, by our tests."], "structure": {"cell": {"a": 5.466, "c": 8.887}, "sites": [["Ba", "1a", 0, 0, 0], ["Ba", "2d", "1/3", "2/3", 0.3598], ["Rh", "2d", "1/3", "2/3", 0.7593], ["H", "6i", 0.1872, 0.8128, 0.6528], ["H", "6i", 0.4723, 0.5277, 0.8703]], "relaxed_in": "r²SCAN", "starting_structure": "a guess, made by putting other elements into another crystal's structure, and relaxing or resizing it with learned potentials"}, "values": {"filled_shells": {"Ba 5p": {"electrons_per_atom": 6.0, "centre_eV": -11.31, "lower_mark_eV": -11.8, "upper_mark_eV": -10.5}, "Rh 4d": {"electrons_per_atom": 8.4, "centre_eV": -1.03, "lower_mark_eV": -3.6, "upper_mark_eV": -0.1}, "H 1s": {"electrons_per_atom": 1.3, "centre_eV": -1.82, "lower_mark_eV": -4.0, "upper_mark_eV": -0.3}}, "shares_within_0.3_eV_of_the_valence_band_top_percent": {"Rh 4d": 84, "H 1s": 10, "Ba 5d": 3, "the rest": 2}, "shares_within_0.3_eV_of_the_conduction_band_bottom_percent": {"Ba 5d": 54, "Rh 4d": 27, "H 1s": 14, "the rest": 5}, "shares_of_the_highest_filled_state_percent": {"H 1s": 47, "Rh 4d": 43, "Ba 5d": 6, "the rest": 5}, "shares_of_the_lowest_empty_state_percent": {"Ba 5d": 53, "Rh 4d": 30, "H 1s": 13, "the rest": 4}}, "ground_state": {"method": "r²SCAN", "program": "our DFT code", "energy_above_hull_meV_per_atom": 0, "magnetic_order": "none"}, "notes_on_the_results": {"notes": ["The highest energy at which Ba 5p holds most of the states is −10.89 eV, and the next band begins 5.95 eV above that."]}, "run_times": {"this_property": ["Our DFT code, r²SCAN single point with density of states, 2 runs (17 atoms, 108 k-points, 1,008-point k-mesh for the density of states): 10 to 11 s each on 16 vCPUs (AMD EPYC).", "Of these, the runs added for the analysis of the shells (methods run: r²SCAN) used 2.7 vCPU-minutes.", "Of these, the runs added for the analysis of the band edges (methods run: r²SCAN) used 2.9 vCPU-minutes.", "A calculation may also rest on runs that weren't added for it."]}}